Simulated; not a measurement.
{"property": "segregation of a dopant, solute or vacancy to a planar fault", "host": "W", "host_structure": "bcc", "fault": "top of the slip by 1/2[1 1 -1] on (1 1 2)", "guest": "Ga on a site of W", "series": ["Guests on sites of W at the top of the slip by 1/2[1 1 -1] on (1 1 2) in bcc W"], "definition": "A segregation energy is that of the cell with the guest at a site, less that with it at the reference, 11.1 Å from the fault's middle. A negative one means that the fault binds the guest. The crystal has slipped by 0.43 of the vector, where its energy is highest, so a negative one lowers the barrier to slip.", "method": "r²SCAN, with plane waves and PAW, in a fixed periodic cell of 102 sites, in which the faults lie 22 Å apart and the guest 9.0 Å from its images. The learned potential PET-MAD, which knows no charge, relaxed 15 starts, with the guest or its neighbours pushed off each site. r²SCAN relaxed every atom, from each ideal site, keeping each start's symmetry, with each atomic plane's centre held sideways. The plane waves faded out smoothly about a cutoff of 360 eV, with Gaussian smearing of 0.2 eV, and energies are taken to zero width. It was relaxed on 4×4×1 k-points, and its energy is on 7×7×2. The DFT code's search for lower electronic states ran on each final structure, on the coarser mesh, and included magnetic ones. PBEsol and RPBE repeated the main sites as single points on r²SCAN's structures, at 330 and 330 eV. The structures were scaled by 0.995 for PBEsol and 1.009 for RPBE, which brings the pure host to that functional's own volume. There is no spin–orbit coupling, and no vibration or temperature. Neighbours are listed out to 3.35 Å, or to 1.22 times the nearest one's distance if that is more.", "known_errors": "These segregation energies haven't been checked against measurements. Wider or longer cells, or denser k-meshes, moved the energies of ten substitutional solutes in nonmagnetic elemental metals by 0.005 eV (5%) on average, and at most by 0.02. Larger cells weren't tried in compounds. A search with three times the starts and no symmetry changed one of 13 cases drawn at random, none of them an interstitial, by over 0.01 eV. That was Ni in TiN, by 0.06, which can leave its site in several directions. A metal's expansion is an estimate, corrected by the finer mesh's stress and a guessed stiffness, and can differ by 0.05 Å from its relaxed structure's.", "segregation_energy_on_the_site_nearest_the_fault's_middle_eV": {"r2SCAN": -1.007, "PBEsol": -0.947, "RPBE": -0.918}, "agreement": "The methods agree on the sign. They span 0.089, or 9% of their mean size.", "sites": [{"height_ang": -0.75, "segregation_energy_eV": {"r2SCAN": -1.007, "PBEsol": -0.947, "RPBE": -0.918}, "r2SCAN": {"without_the_guest": {"neighbours_ang": "2 W at 2.713, 5 W at 2.743, 1 W at 2.869, 3 W at 3.168", "bader_charge_e": -0.03}, "neighbours_ang": "2 W at 2.686, 1 W at 2.689, 2 W at 2.697, 1 W at 2.770, 1 W at 2.834, 1 W at 2.887, 1 W at 3.073, 2 W at 3.111", "move_off_the_site_ang": 0.08, "bader_charge_e": -0.17, "segregation_on_the_coarser_mesh_eV": -1.03}}, {"height_ang": -2.04, "segregation_energy_eV": {"r2SCAN": -0.269, "PBEsol": -0.223, "RPBE": -0.224}, "r2SCAN": {"without_the_guest": {"neighbours_ang": "1 W at 2.736, 4 W at 2.743, 2 W at 2.747, 1 W at 2.869, 1 W at 3.162, 4 W at 3.169", "bader_charge_e": 0.03}, "neighbours_ang": "3 W at 2.761, 3 W at 2.769, 1 W at 2.792, 1 W at 2.810, 2 W at 3.131, 3 W at 3.151", "move_off_the_site_ang": 0.03, "bader_charge_e": -0.09, "segregation_on_the_coarser_mesh_eV": -0.297}}, {"height_ang": -3.34, "segregation_energy_eV": {"r2SCAN": 0.148}, "r2SCAN": {"without_the_guest": {"neighbours_ang": "1 W at 2.732, 2 W at 2.738, 5 W at 2.745, 1 W at 3.158, 2 W at 3.163, 3 W at 3.170", "bader_charge_e": 0.01}, "neighbours_ang": "1 W at 2.744, 1 W at 2.752, 2 W at 2.762, 4 W at 2.777, 2 W at 3.120, 2 W at 3.133, 2 W at 3.148", "move_off_the_site_ang": 0.01, "bader_charge_e": -0.05, "segregation_on_the_coarser_mesh_eV": 0.115}}, {"height_ang": -9.8, "segregation_energy_eV": {"r2SCAN": 0.025}, "r2SCAN": {"without_the_guest": {"neighbours_ang": "8 W at 2.744, 6 W at 3.169", "bader_charge_e": 0.0}, "neighbours_ang": "1 W at 2.764, 6 W at 2.771, 1 W at 2.774, 2 W at 3.138, 4 W at 3.142", "move_off_the_site_ang": 0.0, "bader_charge_e": -0.04, "segregation_on_the_coarser_mesh_eV": 0.005}}, {"height_ang": -11.09, "role": "the reference", "stands_at_eV": 0.0, "r2SCAN": {"without_the_guest": {"neighbours_ang": "8 W at 2.744, 6 W at 3.169", "bader_charge_e": 0.0}, "neighbours_ang": "2 W at 2.766, 6 W at 2.772, 6 W at 3.140", "move_off_the_site_ang": 0.0, "bader_charge_e": -0.05}}], "relaxation_volume_at_the_reference_from_the_cell's_pressure_r2SCAN_ang3": -1.3, "clean_fault_r2SCAN": {"energy_mJ_per_m2": 2019, "expansion_along_the_normal_ang": 0.19, "volume_for_each_site_ang3": 16.05}, "perfect_crystal_r2SCAN": {"space_group": "Im-3m (229)", "unstrained_cell_to_which_the_indices_refer": {"a_ang": 3.169, "b_ang": 3.169, "c_ang": 3.169, "alpha": 90.0, "beta": 90.0, "gamma": 90.0}, "bulk_modulus_at_fixed_shape_and_sites_GPa": 319}, "structures_r2SCAN": {"about": "The atoms are those nearest the guest, in Å from it, with z along the fault's normal.", "cell_ang": [[0.0, -8.963, 0.0], [8.233, 4.482, 0.0], [0.65, -2.241, 22.181]], "at_a_height_of_-0.75_ang": ["Ga 0.000 0.000 0.000", "W 0.944 -0.001 -2.512", "W -0.261 2.191 1.533", "W -0.261 -2.194 1.532", "W -0.884 2.251 -1.192", "W -0.887 -2.251 -1.192", "W -2.769 0.002 0.072", "W 2.833 -0.002 0.065", "W 0.665 -0.001 2.809", "W -1.797 0.000 -2.492", "W 1.836 -2.216 -1.181", "W 1.840 2.215 -1.179", "W -2.091 0.000 2.901", "W 2.508 2.269 1.598", "W 2.515 -2.269 1.597", "W -2.979 -2.230 1.579", "W -2.984 2.233 1.579", "W 0.022 2.244 -3.785", "W 0.021 -2.244 -3.785", "W -3.632 -2.234 -1.211", "W -3.630 2.235 -1.210", "W 3.407 0.000 2.844", "W 3.685 -0.001 -2.510", "W 0.043 4.480 0.074", "W -1.155 2.240 4.154", "W -1.154 -2.240 4.154", "W 1.583 2.240 4.160", "W 1.583 -2.240 4.159"], "at_the_reference": ["Ga 0.000 0.000 0.000", "W 0.918 0.000 -2.610", "W -0.918 0.000 2.610", "W 0.916 2.267 1.304", "W -0.916 -2.267 -1.304", "W 0.918 -2.268 1.303", "W -0.918 2.268 -1.303", "W 2.774 0.000 0.000", "W -2.774 0.000 0.000", "W 1.816 0.000 2.561", "W -1.816 0.000 -2.561", "W 1.821 -2.217 -1.280", "W -1.821 2.217 1.280", "W 1.822 2.216 -1.279", "W -1.822 -2.216 1.279", "W 3.649 -2.240 1.297", "W -3.649 2.240 -1.297", "W 3.649 2.240 1.297", "W -3.649 -2.240 -1.297", "W 0.000 4.482 0.000", "W -0.001 -2.246 -3.880", "W 0.001 2.246 3.880", "W 0.000 2.245 -3.880", "W 0.000 -2.245 3.880", "W -3.662 0.000 2.586", "W 3.662 0.000 -2.586"]}, "run_times": ["r²SCAN relaxation of the perfect crystal, in the DFT code (1 atoms): 11 s on 8 vCPUs (AMD EPYC).", "r²SCAN single points of the perfect crystal, in the DFT code (17 atoms): 306 s on 8 vCPUs (AMD EPYC).", "r²SCAN relaxations and single points along a slip, in the DFT code, 2 runs (17 atoms): 165 to 1,400 s each on 16 vCPUs (AMD EPYC).", "a search of a guest's sites and forms on the learned potential PET-MAD (102 atoms): 48 s on 16 vCPUs (AMD EPYC).", "r²SCAN runs of the wide cell without a guest, in the DFT code, 2 runs (102 atoms): 233 to 457 s each on 16 vCPUs (AMD EPYC, AMD EPYC 9755).", "r²SCAN relaxation and single point of a guest at one site, in the DFT code, 5 runs (102 atoms): 1,405 to 2,777 s each on 16 vCPUs (AMD EPYC 9755, Intel Xeon 6975P-C).", "PBEsol search for the perfect crystal's volume, in the DFT code (1 atoms): 5 s on 8 vCPUs (AMD EPYC).", "PBEsol single points on r²SCAN's structures, in the DFT code, 3 runs (102 atoms): 510 to 1,586 s each on 16 vCPUs (AMD EPYC, Intel Xeon, Intel Xeon Platinum 8259CL).", "RPBE search for the perfect crystal's volume, in the DFT code (1 atoms): 5 s on 8 vCPUs (AMD EPYC).", "RPBE single points on r²SCAN's structures, in the DFT code, 3 runs (102 atoms): 566 to 711 s each on 16 vCPUs (AMD EPYC, AMD EPYC 9755, Intel Xeon 6975P-C)."]}